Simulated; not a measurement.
{"material": "F-43m InAs(110) on R-3m RbDyS₂(10-14)", "family": "junctions of semiconductors and insulators", "design": {"substrate": "RbDyS2", "film": "InAs", "fit": 1}, "method": "One abrupt interface between two stoichiometric slabs in vacuum, at 0 K, with the film strained to the substrate. Indices are on the axes of each space group's standard setting. Each crystal was relaxed beforehand in r²SCAN+rVV10 in VASP. The learned potential PET-MAD ranked its faces and endings, and with D3 chose the arrangement, and but for magnetic metals and some other magnets set the film's thinning and inner displacements and each slab's far face, which DFT holds as they are. r²SCAN+rVV10 in our DFT code (PAW, 480 eV, dipole correction) relaxed up to 6 Å on each side of the interface, and the same atoms of each slab alone, for up to three pairs of endings. The values are those of the pair with the highest work of separation less the cost of its two cuts, which is the potential's less what the bare slabs gain in DFT. Band edges are those of the unstrained bulk crystals in HSE06, plus any spin–orbit shift from r²SCAN in VASP, lined up by the atoms' potentials in each slab's middle, and followed to the interface along any field there.", "check_against_measurements": {"summary": "The valence offsets were compared with published measurements on 103 pairs, whatever face was measured, and the conduction offsets on 40, many of them derived from measured gaps. They were 0.91 and 0.93 eV off (root mean square). Half of the valence offsets were within 0.38 eV, but 19 missed by over 1 eV, and the worst by 3.9 eV. Sorted afterwards, those with a face that is said to be made neutral by a partly filled plane, or with a warning of a field, did no better than predicting no change, and those with a gap of over 6 eV were about 1.2 eV off. The work and the dipole are unchecked. About a fifth of the library was added after this comparison: most of its magnets, ordered alloys and semimetals, every crystal of over 24 atoms, and those with Pr, Nd or a noble gas.", "properties": {"valence offset": {"bar": "missed, with a mean error in a change of 0.92 eV, against a bar of 0.35 and 1.76 for predicting no change", "least_change_taken_as_resolved": "0.95 eV"}, "conduction offset": {"bar": "missed, with a mean error in a change of 0.70 eV, against a bar of 0.35 and 1.42 for predicting no change", "least_change_taken_as_resolved": "0.95 eV"}}}, "known_limit": "Where our DFT code holds a lanthanide's 4f shell in the core, it uses pslibrary's PAW files with an added f projector. That projector was set by agreement with VASP, so a repeat in VASP isn't wholly independent. Our DFT code often warns that a k-mesh, which is shifted off Γ, lacks the crystal's symmetry. For 107 bulk crystals with that warning, the HSE06 gaps were within 0.1 eV of VASP's. Its effect on the slabs is untested.", "warnings": ["The 4f electrons of Dy are held in the core, as for a trivalent atom, by pslibrary's PAW files with an added f projector that was set by agreement with VASP.", "Nothing tests how far the two crystals would react in time, or whether this interface could be grown. Other faces, endings or oxygen contents can give very different values."], "caution": "Some of these results are doubtful; see the notes after them.", "substrate": {"formula": "RbDyS2", "space_group": "R-3m", "lattice_lengths_A": [4.041, 4.041, 22.827], "face": "(10-14)", "cells_in_the_ending": 1, "outer_planes_before_relaxing": "RbDyS, S at 0.5 Å, RbDyS at 3.1 Å", "on_the_relaxed_bare_face": "each element's outermost atom lies at a depth of 0.0 Å for Rb, 0.1 Å for S and 0.5 Å for Dy", "hse06_gap_eV": 3.14, "r2scan_rvv10_gap_without_spin_orbit_coupling_eV": 2.6, "spin_orbit_coupling_included": true, "bare_ionisation_energy_eV": 5.16, "bare_electron_affinity_eV": 2.02}, "film": {"formula": "InAs", "space_group": "F-43m", "lattice_lengths_A": [6.088, 6.088, 6.088], "face": "(110)", "cells_in_the_ending": 1, "outer_planes_before_relaxing": "InAs, InAs at 2.2 Å", "on_the_relaxed_bare_face": "each element's outermost atom lies at a depth of 0.0 Å for As and 0.7 Å for In", "note": "The lattice lengths are the unstrained crystal's, and the bare levels the strained film's.", "hse06_gap_eV": 0.29, "r2scan_rvv10_gap_without_spin_orbit_coupling_eV": 0.12, "spin_orbit_coupling_included": true, "bare_ionisation_energy_eV": 5.16, "bare_electron_affinity_eV": 4.87}, "fit": "4 cells of InAs(110) on 3 of RbDyS₂(10-14), with [1-10] along [20-2-1], in 108.2 Å² and 172 atoms; the film is strained by +3.7% and −0.4% in the plane and −0.7% along its normal", "values": {"valence_offset_eV": 1.22, "conduction_offset_eV": -1.63, "work_of_separation_J_per_m2": 0.51, "shortest_distance_across_A": 2.65, "interface_dipole_eV": 1.22, "alignment": "straddling (type I), with the lower conduction edge in InAs and the higher valence edge in InAs"}, "standard_errors": {}, "definitions": {"valence_offset_eV": "The film's valence edge less the substrate's.", "conduction_offset_eV": "The film's conduction edge less the substrate's.", "work_of_separation_J_per_m2": "The energy to part the interface into two relaxed slabs, with the film still strained.", "shortest_distance_across_A": "The shortest distance between an atom of the substrate and one of the film.", "interface_dipole_eV": "How far joining raises the film's levels against the substrate's, from where a common vacuum level puts them."}, "search": ["the learned potential PET-MAD, with D3's dispersion, relaxed 32 placings, and has a work of separation of 0.54 J/m² for this one", "RbDyS₂ ends, before relaxing and in one cell of its face, in RbDyS, S at 0.5 Å, RbDyS at 3.1 Å", "InAs ends, before relaxing and in one cell of its face, in InAs, InAs at 2.2 Å", "the potential has no spin, and was given Y in place of Dy"], "other_endings": [], "bonding": "shortest distance across 2.65 Å (In–S, the film's atom first); contacts within 1.17 times their covalent radii and 0.7 Å of both atoms' shortest: In–S 1.8 per nm² at 2.65 Å, As–Dy 1.8 per nm² at 3.00–3.02 Å, As–Rb 2.8 per nm² at 3.18–3.71 Å, In–Rb 0.9 per nm² at 3.99 Å", "structure": {"cell_A": [[0.0, 8.926, 0.0], [-12.124, 0.0, 0.0], [0.0, 0.0, 56.0]], "symbols": "S Rb Dy S S Rb Dy S S Rb Dy S S Rb Dy S S Rb Dy S S Rb Dy S S Rb Dy S S Rb Dy S S Rb Dy S S Rb Dy S S Rb Dy S S Rb Dy S S Rb Dy S S Rb Dy S S Rb Dy S S Rb Dy S S Rb Dy S S Rb Dy S S Rb Dy S S Rb Dy S S Rb Dy S In As In As In As In As In As In As In As In As In As In As In As In As In As In As In As In As In As In As In As In As In As In As In As In As In As In As In As In As In As In As In As In As In As In As In As In As In As In As In As In As In As In As In As In As", "substrate_atoms": 84, "positions_from_the_learned_potential_A": [[-6.06, 0.53, 6.67], [-8.08, 6.78, 6.63], [-8.08, 2.26, 7.1], [-6.06, 4.17, 7.09], [-8.08, 2.36, 9.74], [-6.06, 8.65, 9.85], [-6.06, 4.27, 9.85], [-4.04, 6.1, 10.07], [-6.06, 4.21, 12.63], [-8.08, 1.61, 12.86], [-8.08, 6.07, 12.86], [-6.06, 7.93, 13.09], [-8.08, 6.04, 15.62], [-6.06, 3.44, 15.84], [-6.06, 7.9, 15.84], [-4.04, 0.84, 16.07], [-6.06, 7.87, 18.6], [-8.08, 5.27, 18.83], [-8.08, 0.8, 18.83], [-6.06, 2.67, 19.05], [-8.1, 0.75, 21.56], [-6.03, 7.1, 21.78], [-6.07, 2.59, 21.79], [-4.01, 4.48, 21.94], [-6.01, 2.53, 24.49], [-8.09, 8.9, 24.66], [-7.94, 4.42, 24.79], [-6.02, 6.27, 24.84], [-2.02, 0.53, 6.67], [-4.04, 6.78, 6.63], [-4.04, 2.26, 7.1], [-2.02, 4.17, 7.09], [-4.04, 2.36, 9.74], [-2.02, 8.65, 9.85], [-2.02, 4.27, 9.85], [-0.0, 6.1, 10.07], [-2.02, 4.21, 12.63], [-4.04, 1.61, 12.86], [-4.04, 6.07, 12.86], [-2.02, 7.93, 13.09], [-4.04, 6.04, 15.62], [-2.02, 3.44, 15.84], [-2.02, 7.9, 15.84], [-0.0, 0.84, 16.07], [-2.02, 7.87, 18.6], [-4.04, 5.27, 18.83], [-4.04, 0.8, 18.83], [-2.02, 2.67, 19.05], [-4.03, 0.75, 21.58], [-2.05, 7.14, 21.93], [-2.01, 2.59, 21.84], [-0.01, 4.52, 22.16], [-2.08, 2.56, 24.59], [-4.18, 0.02, 25.55], [-4.12, 4.46, 24.57], [-2.14, 6.26, 25.17], [-10.1, 0.53, 6.67], [-12.12, 6.78, 6.63], [-0.0, 2.26, 7.1], [-10.1, 4.17, 7.09], [-12.12, 2.36, 9.74], [-10.1, 8.65, 9.85], [-10.1, 4.27, 9.85], [-8.08, 6.1, 10.07], [-10.1, 4.21, 12.63], [-12.12, 1.61, 12.86], [-12.12, 6.07, 12.86], [-10.1, 7.93, 13.09], [-12.12, 6.04, 15.62], [-10.1, 3.44, 15.84], [-10.1, 7.9, 15.84], [-8.08, 0.84, 16.07], [-10.1, 7.87, 18.6], [-12.12, 5.27, 18.83], [-12.12, 0.8, 18.83], [-10.1, 2.67, 19.05], [-12.1, 0.76, 21.59], [-10.08, 7.08, 21.89], [-10.1, 2.65, 21.85], [-8.09, 4.49, 22.03], [-10.07, 2.6, 24.62], [-12.03, 8.91, 24.77], [-0.02, 4.36, 24.92], [-10.02, 6.21, 25.49], [-8.26, 1.95, 48.66], [-7.02, 4.19, 49.37], [-5.67, 4.18, 47.09], [-4.2, 1.95, 46.99], [-8.68, 1.95, 44.85], [-7.19, 4.18, 44.9], [-5.66, 4.17, 42.74], [-4.19, 1.94, 42.74], [-2.63, 6.41, 40.6], [-7.22, 4.17, 40.6], [-5.66, 4.17, 38.47], [-4.19, 6.41, 38.47], [-8.69, 1.94, 36.33], [-7.22, 4.17, 36.33], [-5.66, 4.17, 34.19], [-4.19, 1.94, 34.19], [-8.61, 1.95, 32.13], [-7.16, 4.19, 32.01], [-5.69, 4.26, 29.78], [-4.28, 1.96, 29.88], [-8.44, 1.92, 28.32], [-7.29, 4.18, 27.66], [-2.2, 1.95, 48.66], [-0.96, 4.19, 49.37], [-11.73, 4.18, 47.09], [-10.26, 1.95, 46.99], [-2.61, 1.95, 44.85], [-1.13, 4.18, 44.9], [-11.72, 4.17, 42.74], [-10.25, 1.94, 42.74], [-8.69, 6.41, 40.6], [-1.16, 4.17, 40.6], [-11.72, 4.17, 38.47], [-10.25, 6.41, 38.47], [-2.63, 1.94, 36.33], [-1.16, 4.17, 36.33], [-11.72, 4.17, 34.19], [-10.25, 1.94, 34.19], [-2.68, 1.96, 32.05], [-1.2, 4.18, 32.08], [-11.65, 4.22, 30.06], [-10.3, 1.93, 30.1], [-2.19, 1.99, 28.35], [-0.81, 4.12, 27.79], [-8.26, 6.42, 48.66], [-7.02, 8.65, 49.37], [-5.67, 8.65, 47.09], [-4.2, 6.42, 46.99], [-8.68, 6.41, 44.85], [-7.19, 8.64, 44.9], [-5.66, 8.64, 42.74], [-4.19, 6.41, 42.74], [-2.63, 1.94, 40.6], [-7.22, 8.64, 40.6], [-5.66, 8.64, 38.47], [-4.19, 1.94, 38.47], [-8.69, 6.41, 36.33], [-7.22, 8.64, 36.33], [-5.66, 8.64, 34.19], [-4.19, 6.41, 34.19], [-8.66, 6.41, 32.07], [-7.16, 8.63, 32.04], [-5.69, 8.57, 29.84], [-4.12, 6.4, 29.71], [-8.75, 6.44, 27.82], [-7.19, 8.64, 27.69], [-2.2, 6.42, 48.66], [-0.96, 8.65, 49.37], [-11.73, 8.65, 47.09], [-10.26, 6.42, 46.99], [-2.61, 6.41, 44.85], [-1.13, 8.64, 44.9], [-11.72, 8.64, 42.74], [-10.25, 6.41, 42.74], [-8.69, 1.94, 40.6], [-1.16, 8.64, 40.6], [-11.72, 8.64, 38.47], [-10.25, 1.94, 38.47], [-2.63, 6.41, 36.33], [-1.16, 8.64, 36.33], [-11.72, 8.64, 34.19], [-10.25, 6.41, 34.19], [-2.7, 6.4, 32.0], [-1.24, 8.64, 32.12], [-11.76, 8.63, 30.07], [-10.26, 6.45, 29.97], [-2.16, 6.39, 27.82], [-0.92, 8.72, 27.8]], "relaxed_positions_A": [[-6.06, 0.53, 6.67], [-8.08, 6.78, 6.63], [-8.08, 2.26, 7.1], [-6.06, 4.17, 7.09], [-8.08, 2.36, 9.74], [-6.06, 8.65, 9.85], [-6.06, 4.27, 9.85], [-4.04, 6.1, 10.07], [-6.06, 4.21, 12.63], [-8.08, 1.61, 12.86], [-8.08, 6.07, 12.86], [-6.06, 7.93, 13.09], [-8.08, 6.04, 15.62], [-6.06, 3.44, 15.84], [-6.06, 7.9, 15.84], [-4.04, 0.84, 16.07], [-6.06, 7.87, 18.6], [-8.08, 5.27, 18.83], [-8.08, 0.8, 18.83], [-6.06, 2.67, 19.05], [-8.11, 0.77, 21.56], [-6.03, 7.11, 21.77], [-6.07, 2.58, 21.78], [-4.02, 4.48, 21.94], [-6.01, 2.54, 24.48], [-8.1, 8.89, 24.65], [-7.95, 4.42, 24.75], [-6.03, 6.26, 24.84], [-2.02, 0.53, 6.67], [-4.04, 6.78, 6.63], [-4.04, 2.26, 7.1], [-2.02, 4.17, 7.09], [-4.04, 2.36, 9.74], [-2.02, 8.65, 9.85], [-2.02, 4.27, 9.85], [-0.0, 6.1, 10.07], [-2.02, 4.21, 12.63], [-4.04, 1.61, 12.86], [-4.04, 6.07, 12.86], [-2.02, 7.93, 13.09], [-4.04, 6.04, 15.62], [-2.02, 3.44, 15.84], [-2.02, 7.9, 15.84], [0.0, 0.84, 16.07], [-2.02, 7.87, 18.6], [-4.04, 5.27, 18.83], [-4.04, 0.8, 18.83], [-2.02, 2.67, 19.05], [-4.03, 0.76, 21.59], [-2.06, 7.14, 21.91], [-2.01, 2.58, 21.83], [-0.01, 4.52, 22.16], [-2.07, 2.57, 24.59], [-4.19, 0.01, 25.5], [-4.12, 4.45, 24.55], [-2.14, 6.26, 25.17], [-10.1, 0.53, 6.67], [-12.12, 6.78, 6.63], [-0.0, 2.26, 7.1], [-10.1, 4.17, 7.09], [-12.12, 2.36, 9.74], [-10.1, 8.65, 9.85], [-10.1, 4.27, 9.85], [-8.08, 6.1, 10.07], [-10.1, 4.21, 12.63], [-12.12, 1.61, 12.86], [-12.12, 6.07, 12.86], [-10.1, 7.93, 13.09], [-12.12, 6.04, 15.62], [-10.1, 3.44, 15.84], [-10.1, 7.9, 15.84], [-8.08, 0.84, 16.07], [-10.1, 7.87, 18.6], [-12.12, 5.27, 18.83], [-12.12, 0.8, 18.83], [-10.1, 2.67, 19.05], [-12.1, 0.76, 21.59], [-10.09, 7.09, 21.88], [-10.1, 2.64, 21.83], [-8.09, 4.49, 22.02], [-10.07, 2.6, 24.62], [-12.03, 8.91, 24.76], [-0.01, 4.35, 24.88], [-10.02, 6.19, 25.5], [-8.27, 1.96, 48.68], [-7.03, 4.19, 49.39], [-5.68, 4.19, 47.1], [-4.21, 1.96, 47.0], [-8.69, 1.96, 44.86], [-7.2, 4.19, 44.91], [-5.67, 4.18, 42.75], [-4.2, 1.95, 42.75], [-2.64, 6.41, 40.62], [-7.23, 4.18, 40.62], [-5.67, 4.18, 38.48], [-4.2, 6.41, 38.48], [-8.7, 1.95, 36.34], [-7.23, 4.18, 36.34], [-5.67, 4.18, 34.21], [-4.2, 1.95, 34.2], [-8.63, 1.95, 32.12], [-7.17, 4.2, 32.03], [-5.7, 4.26, 29.79], [-4.28, 1.96, 29.88], [-8.43, 1.92, 28.31], [-7.26, 4.17, 27.66], [-2.21, 1.96, 48.68], [-0.97, 4.19, 49.39], [-11.74, 4.19, 47.1], [-10.27, 1.96, 47.0], [-2.62, 1.96, 44.86], [-1.14, 4.19, 44.91], [-11.73, 4.18, 42.75], [-10.26, 1.95, 42.75], [-8.7, 6.41, 40.62], [-1.17, 4.18, 40.62], [-11.73, 4.18, 38.48], [-10.26, 6.41, 38.48], [-2.64, 1.95, 36.34], [-1.17, 4.18, 36.34], [-11.73, 4.18, 34.21], [-10.26, 1.95, 34.2], [-2.69, 1.96, 32.05], [-1.2, 4.18, 32.09], [-11.65, 4.21, 30.05], [-10.3, 1.93, 30.09], [-2.19, 1.98, 28.33], [-0.81, 4.11, 27.78], [-8.27, 6.42, 48.68], [-7.03, 8.66, 49.39], [-5.68, 8.65, 47.1], [-4.21, 6.42, 47.0], [-8.69, 6.42, 44.86], [-7.2, 8.65, 44.91], [-5.67, 8.64, 42.75], [-4.2, 6.41, 42.75], [-2.64, 1.95, 40.62], [-7.23, 8.64, 40.62], [-5.67, 8.64, 38.48], [-4.2, 1.95, 38.48], [-8.7, 6.41, 36.34], [-7.23, 8.64, 36.34], [-5.67, 8.64, 34.21], [-4.2, 6.41, 34.2], [-8.67, 6.41, 32.08], [-7.17, 8.63, 32.06], [-5.7, 8.57, 29.85], [-4.12, 6.41, 29.71], [-8.73, 6.41, 27.8], [-7.18, 8.63, 27.68], [-2.21, 6.42, 48.68], [-0.97, 8.66, 49.39], [-11.74, 8.65, 47.1], [-10.27, 6.42, 47.0], [-2.62, 6.42, 44.86], [-1.14, 8.65, 44.91], [-11.73, 8.64, 42.75], [-10.26, 6.41, 42.75], [-8.7, 1.95, 40.62], [-1.17, 8.64, 40.62], [-11.73, 8.64, 38.48], [-10.26, 1.95, 38.48], [-2.64, 6.41, 36.34], [-1.17, 8.64, 36.34], [-11.73, 8.64, 34.21], [-10.26, 6.41, 34.2], [-2.71, 6.4, 32.0], [-1.24, 8.64, 32.13], [-11.76, 8.63, 30.06], [-10.25, 6.45, 29.97], [-2.15, 6.38, 27.81], [-0.91, 8.72, 27.79]], "largest_force_eV_per_A": 0.064}, "notes_on_the_results": {"warnings": ["r²SCAN all but closes InAs's gap, so its edges are less sure."]}, "run_times": ["structure search with the learned potential PET-MAD and D3 (172 atoms): 209 s on 16 vCPUs (AMD EPYC).", "r²SCAN+rVV10 potentials and edges of a bulk crystal in our DFT code, 2 runs (2 to 4 atoms): 4 s each on 16 vCPUs (AMD EPYC).", "HSE06 band edges of a bulk crystal in our DFT code (4 atoms): 16 s on 16 vCPUs (AMD EPYC).", "HSE06 band edges of a bulk crystal in our DFT code (2 atoms): 6 s on 16 vCPUs (AMD EPYC).", "r²SCAN+rVV10 relaxation of a slab in our DFT code, 3 runs (84 to 172 atoms): 60 to 432 s each on 16 vCPUs (AMD EPYC, Intel Xeon).", "r²SCAN+rVV10 single point of a slab in our DFT code, 3 runs (84 to 172 atoms): 53 to 400 s each on 16 vCPUs (AMD EPYC, Intel Xeon)."]}